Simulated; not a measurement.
{"series": "Wet etching by H₃O⁺ (hydrolysis), with no further water molecules: SiF₃ bound to another Si through O", "what_changes": "the group that leaves", "about": "These values are gathered from the members' own records, and the series may have further members that aren't given here. A pair of members is compared in the methods that have both. The methods disagree on it if two put it in opposite orders, each by more than any stated margin, and it's otherwise too close to tell if one is within that margin. Signs are counted likewise. A percentage is null where the mean size is within the margin. Agreement between methods doesn't show that they're right.", "quantities": [{"quantity": "the free-energy barrier at 25 °C, in kJ/mol, as the largest rise from the separate reactants, their complex or an intermediate", "methods_and_checks": ["Each cluster is a free molecule, whose name gives the bond that breaks after a dash, or as atoms 1 and 2 of its SMILES, and one step's rate isn't a film's etch rate. The functionals' values are def2-TZVPD single points by PySCF 2.15.1, in SMD water unless another continuum is named, on B3LYP-D4's structures, which a learned potential proposed, and with B3LYP-D4's vibrations. Any CCSD(T) is Psi4 1.11's DLPNO, with MP2's correction to the basis limit and ωB97M-V's solvation. The separate reactants are the cluster alone, and the etchant with its waters, each at 1 mol/L but for water, which is pure. Every method's barrier is along the path whose top is the lowest found by ωB97M-V, though it may start from a minimum beside that path, and every method's highest free energy is on that same path, which needn't be the lowest by the other methods. These calculations missed their check against measurements. ωB97M-V's barriers are 13 kJ/mol (17%) off on average for molecules in water, and order 49 of 53 clearly different pairs rightly, but its differences are about as far off as the measured ones are large. Against films' etch rates it's 27 kJ/mol (30%) off for Si, Ge and their compounds, and 44 (54%) too low for metals' oxides. It orders only 24 of 35 clear pairs of films rightly, and wrongly makes nitride faster than silica in dilute HF, and Ge slower than Si in H₂O₂.", "The continuum alone hydrates a small ion too weakly, so with few waters the separate reactants lie too high, by tens of kJ/mol where there are none, and the levels above them are too low. The barrier can still be much higher, with so little water to carry a proton or hydrate the group that leaves.", "Water's own path also runs in such a bath, so a barrier above water's doesn't mean that this etchant slows the step."], "members": [{"member": "SiF₃–OSiH₃", "note": "Associative. Its record lists a doubt.", "ωB97M-V": 109.9, "PBE0-D3(BJ)": 110.7, "r²SCAN-D4": 111.0, "LC-ωPBE-D3(BJ)": 113.3, "CCSD(T)": 115.1, "ωB97M-V in C-PCM": 99.5}, {"member": "SiF₃–OSi(OH)₃", "note": "Associative.", "ωB97M-V": 109.7, "PBE0-D3(BJ)": 111.0, "r²SCAN-D4": 108.7, "LC-ωPBE-D3(BJ)": 113.1, "CCSD(T)": 117.0, "ωB97M-V in C-PCM": 89.9}], "agreement": {"margin": 4.0, "all methods": {"on_each_member's_sign": {"agree": 2, "disagree": 0}, "on_each_pair's_order": {"agree": 0, "disagree": 0, "too_close_to_tell": 1}}, "PBE0-D3(BJ) against ωB97M-V": {"on_each_member's_sign": {"agree": 2, "disagree": 0}, "on_each_pair's_order": {"agree": 0, "disagree": 0, "too_close_to_tell": 1}, "mean_difference": 1.05, "mean_absolute_difference_as_percent_of_the_mean_size": 1.0, "mean_absolute_difference_in_changes_between_members_as_percent_of_their_mean_size": null}, "r²SCAN-D4 against ωB97M-V": {"on_each_member's_sign": {"agree": 2, "disagree": 0}, "on_each_pair's_order": {"agree": 0, "disagree": 0, "too_close_to_tell": 1}, "mean_difference": 0.05, "mean_absolute_difference_as_percent_of_the_mean_size": 1.0, "mean_absolute_difference_in_changes_between_members_as_percent_of_their_mean_size": null}, "LC-ωPBE-D3(BJ) against ωB97M-V": {"on_each_member's_sign": {"agree": 2, "disagree": 0}, "on_each_pair's_order": {"agree": 0, "disagree": 0, "too_close_to_tell": 1}, "mean_difference": 3.4, "mean_absolute_difference_as_percent_of_the_mean_size": 3.1, "mean_absolute_difference_in_changes_between_members_as_percent_of_their_mean_size": null}, "CCSD(T) against ωB97M-V": {"on_each_member's_sign": {"agree": 2, "disagree": 0}, "on_each_pair's_order": {"agree": 0, "disagree": 0, "too_close_to_tell": 1}, "mean_difference": 6.25, "mean_absolute_difference_as_percent_of_the_mean_size": 5.7, "mean_absolute_difference_in_changes_between_members_as_percent_of_their_mean_size": null}, "ωB97M-V in C-PCM against ωB97M-V": {"on_each_member's_sign": {"agree": 2, "disagree": 0}, "on_each_pair's_order": {"agree": 0, "disagree": 0, "too_close_to_tell": 1}, "mean_difference": -15.1, "mean_absolute_difference_as_percent_of_the_mean_size": 13.8, "mean_absolute_difference_in_changes_between_members_as_percent_of_their_mean_size": null}}}, {"quantity": "the path's highest free energy above the separate reactants at 25 °C, in kJ/mol", "methods_and_checks": ["Each cluster is a free molecule, whose name gives the bond that breaks after a dash, or as atoms 1 and 2 of its SMILES, and one step's rate isn't a film's etch rate. The functionals' values are def2-TZVPD single points by PySCF 2.15.1, in SMD water unless another continuum is named, on B3LYP-D4's structures, which a learned potential proposed, and with B3LYP-D4's vibrations. Any CCSD(T) is Psi4 1.11's DLPNO, with MP2's correction to the basis limit and ωB97M-V's solvation. The separate reactants are the cluster alone, and the etchant with its waters, each at 1 mol/L but for water, which is pure. Every method's barrier is along the path whose top is the lowest found by ωB97M-V, though it may start from a minimum beside that path, and every method's highest free energy is on that same path, which needn't be the lowest by the other methods. These calculations missed their check against measurements. ωB97M-V's barriers are 13 kJ/mol (17%) off on average for molecules in water, and order 49 of 53 clearly different pairs rightly, but its differences are about as far off as the measured ones are large. Against films' etch rates it's 27 kJ/mol (30%) off for Si, Ge and their compounds, and 44 (54%) too low for metals' oxides. It orders only 24 of 35 clear pairs of films rightly, and wrongly makes nitride faster than silica in dilute HF, and Ge slower than Si in H₂O₂.", "The continuum alone hydrates a small ion too weakly, so with few waters the separate reactants lie too high, by tens of kJ/mol where there are none, and the levels above them are too low. The barrier can still be much higher, with so little water to carry a proton or hydrate the group that leaves.", "Water's own path also runs in such a bath, so a barrier above water's doesn't mean that this etchant slows the step."], "members": [{"member": "SiF₃–OSiH₃", "ωB97M-V": 109.9, "PBE0-D3(BJ)": 110.7, "r²SCAN-D4": 111.0, "LC-ωPBE-D3(BJ)": 113.3, "CCSD(T)": 115.1, "ωB97M-V in C-PCM": 99.5}, {"member": "SiF₃–OSi(OH)₃", "ωB97M-V": 109.7, "PBE0-D3(BJ)": 110.6, "r²SCAN-D4": 108.7, "LC-ωPBE-D3(BJ)": 113.1, "CCSD(T)": 117.0, "ωB97M-V in C-PCM": 89.9}], "agreement": {"margin": 4.0, "all methods": {"on_each_member's_sign": {"agree": 2, "disagree": 0}, "on_each_pair's_order": {"agree": 0, "disagree": 0, "too_close_to_tell": 1}}, "PBE0-D3(BJ) against ωB97M-V": {"on_each_member's_sign": {"agree": 2, "disagree": 0}, "on_each_pair's_order": {"agree": 0, "disagree": 0, "too_close_to_tell": 1}, "mean_difference": 0.85, "mean_absolute_difference_as_percent_of_the_mean_size": 0.8, "mean_absolute_difference_in_changes_between_members_as_percent_of_their_mean_size": null}, "r²SCAN-D4 against ωB97M-V": {"on_each_member's_sign": {"agree": 2, "disagree": 0}, "on_each_pair's_order": {"agree": 0, "disagree": 0, "too_close_to_tell": 1}, "mean_difference": 0.05, "mean_absolute_difference_as_percent_of_the_mean_size": 1.0, "mean_absolute_difference_in_changes_between_members_as_percent_of_their_mean_size": null}, "LC-ωPBE-D3(BJ) against ωB97M-V": {"on_each_member's_sign": {"agree": 2, "disagree": 0}, "on_each_pair's_order": {"agree": 0, "disagree": 0, "too_close_to_tell": 1}, "mean_difference": 3.4, "mean_absolute_difference_as_percent_of_the_mean_size": 3.1, "mean_absolute_difference_in_changes_between_members_as_percent_of_their_mean_size": null}, "CCSD(T) against ωB97M-V": {"on_each_member's_sign": {"agree": 2, "disagree": 0}, "on_each_pair's_order": {"agree": 0, "disagree": 0, "too_close_to_tell": 1}, "mean_difference": 6.25, "mean_absolute_difference_as_percent_of_the_mean_size": 5.7, "mean_absolute_difference_in_changes_between_members_as_percent_of_their_mean_size": null}, "ωB97M-V in C-PCM against ωB97M-V": {"on_each_member's_sign": {"agree": 2, "disagree": 0}, "on_each_pair's_order": {"agree": 0, "disagree": 0, "too_close_to_tell": 1}, "mean_difference": -15.1, "mean_absolute_difference_as_percent_of_the_mean_size": 13.8, "mean_absolute_difference_in_changes_between_members_as_percent_of_their_mean_size": null}}}]}